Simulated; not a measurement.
{"material": "Fm-3m Na₂S(110) on Pnma GeS(001)", "family": "junctions of semiconductors and insulators", "design": {"substrate": "GeS", "film": "Na2S", "fit": 1}, "method": "One abrupt interface between two stoichiometric slabs in vacuum, at 0 K, with the film strained to the substrate. Indices are on the axes of each space group's standard setting. Each crystal was relaxed beforehand in r²SCAN+rVV10 in VASP. The learned potential PET-MAD ranked its faces and endings, and with D3 chose the arrangement, and but for magnetic metals and some other magnets set the film's thinning and inner displacements and each slab's far face, which DFT holds as they are. r²SCAN+rVV10 in our DFT code (PAW, 480 eV, dipole correction) relaxed up to 6 Å on each side of the interface, and the same atoms of each slab alone, for up to three pairs of endings. The values are those of the pair with the highest work of separation less the cost of its two cuts, which is the potential's less what the bare slabs gain in DFT. Band edges are those of the unstrained bulk crystals in HSE06, plus any spin–orbit shift from r²SCAN in VASP, lined up by the atoms' potentials in each slab's middle, and followed to the interface along any field there.", "check_against_measurements": {"summary": "The valence offsets were compared with published measurements on 103 pairs, whatever face was measured, and the conduction offsets on 40, many of them derived from measured gaps. They were 0.91 and 0.93 eV off (root mean square). Half of the valence offsets were within 0.38 eV, but 19 missed by over 1 eV, and the worst by 3.9 eV. Sorted afterwards, those with a face that is said to be made neutral by a partly filled plane, or with a warning of a field, did no better than predicting no change, and those with a gap of over 6 eV were about 1.2 eV off. The work and the dipole are unchecked. About a fifth of the library was added after this comparison: most of its magnets, ordered alloys and semimetals, every crystal of over 24 atoms, and those with Pr, Nd or a noble gas.", "properties": {"valence offset": {"bar": "missed, with a mean error in a change of 0.92 eV, against a bar of 0.35 and 1.76 for predicting no change", "least_change_taken_as_resolved": "0.95 eV"}, "conduction offset": {"bar": "missed, with a mean error in a change of 0.70 eV, against a bar of 0.35 and 1.42 for predicting no change", "least_change_taken_as_resolved": "0.95 eV"}}}, "known_limit": "Our DFT code often warns that a k-mesh, which is shifted off Γ, lacks the crystal's symmetry. For 107 bulk crystals with that warning, the HSE06 gaps were within 0.1 eV of VASP's. Its effect on the slabs is untested.", "warnings": ["Nothing tests how far the two crystals would react in time, or whether this interface could be grown. Other faces, endings or oxygen contents can give very different values."], "caution": "Some of these results are doubtful; see the notes after them.", "substrate": {"formula": "GeS", "space_group": "Pnma", "lattice_lengths_A": [10.519, 3.602, 4.409], "face": "(001)", "cells_in_the_ending": 1, "outer_planes_before_relaxing": "Ge, S₂ at 1.6 Å, Ge at 2.2 Å", "on_the_relaxed_bare_face": "each element's outermost atom lies at a depth of 0.0 Å for Ge and 1.2 Å for S", "hse06_gap_eV": 1.69, "r2scan_rvv10_gap_without_spin_orbit_coupling_eV": 1.3, "spin_orbit_coupling_included": true, "bare_ionisation_energy_eV": 5.12, "bare_electron_affinity_eV": 3.43}, "film": {"formula": "Na2S", "space_group": "Fm-3m", "lattice_lengths_A": [6.476, 6.476, 6.476], "face": "(110)", "cells_in_the_ending": 1, "outer_planes_before_relaxing": "Na₂S, Na₂S at 2.3 Å", "on_the_relaxed_bare_face": "each element's outermost atom lies at a depth of 0.0 Å for Na and 0.0 Å for S", "note": "The lattice lengths are the unstrained crystal's, and the bare levels the strained film's.", "hse06_gap_eV": 3.59, "r2scan_rvv10_gap_without_spin_orbit_coupling_eV": 3.07, "spin_orbit_coupling_included": false, "bare_ionisation_energy_eV": 5.49, "bare_electron_affinity_eV": 1.91}, "fit": "4 cells of Na₂S(110) on 3 of GeS(001), with [1-11] along [010], in 113.7 Å² and 216 atoms; the film is strained by −0.5% and −3.7% in the plane and +1.4% along its normal", "values": {"valence_offset_eV": -1.28, "conduction_offset_eV": 0.62, "work_of_separation_J_per_m2": 0.36, "shortest_distance_across_A": 2.32, "interface_dipole_eV": -0.91, "alignment": "straddling (type I), with the lower conduction edge in GeS and the higher valence edge in GeS"}, "standard_errors": {}, "definitions": {"valence_offset_eV": "The film's valence edge less the substrate's.", "conduction_offset_eV": "The film's conduction edge less the substrate's.", "work_of_separation_J_per_m2": "The energy to part the interface into two relaxed slabs, with the film still strained.", "shortest_distance_across_A": "The shortest distance between an atom of the substrate and one of the film.", "interface_dipole_eV": "How far joining raises the film's levels against the substrate's, from where a common vacuum level puts them."}, "search": ["the learned potential PET-MAD, with D3's dispersion, relaxed 32 placings, and has a work of separation of 0.40 J/m² for this one", "GeS ends, before relaxing and in one cell of its face, in Ge, S₂ at 1.6 Å, Ge at 2.2 Å", "Na₂S ends, before relaxing and in one cell of its face, in Na₂S, Na₂S at 2.3 Å"], "other_endings": [], "bonding": "shortest distance across 2.32 Å (S–Ge, the film's atom first); contacts within 1.17 times their covalent radii and 0.7 Å of both atoms' shortest: S–Ge 1.8 per nm² at 2.32–2.35 Å, Na–S 4.4 per nm² at 2.91–3.06 Å, Na–Ge 3.5 per nm² at 2.97–3.05 Å", "structure": {"cell_A": [[-10.806, 0.0, 0.0], [-3.602, -10.519, 0.0], [0.0, 0.0, 53.76]], "symbols": "Ge S S Ge Ge S S Ge Ge S S Ge Ge S S Ge Ge S S Ge Ge S S Ge Ge S S Ge Ge S S Ge Ge S S Ge Ge S S Ge Ge S S Ge Ge S S Ge Ge S S Ge Ge S S Ge Ge S S Ge Ge S S Ge Ge S S Ge Ge S S Ge Ge S S Ge Ge S S Ge Ge S S Ge Ge S S Ge Ge S S Ge Ge S S Ge Ge S S Ge Ge S S Ge Ge S S Ge Ge S S Ge Ge S S Ge Ge S S Ge Na Na S Na Na S Na Na S Na Na S Na Na S Na Na S Na Na S Na Na S Na Na S Na Na S Na Na S Na Na S Na Na S Na Na S Na Na S Na Na S Na Na S Na Na S Na Na S Na Na S Na Na S Na Na S Na Na S Na Na S Na Na S Na Na S Na Na S Na Na S Na Na S Na Na S Na Na S Na Na S", "substrate_atoms": 120, "positions_from_the_learned_potential_A": [[-8.1, -10.05, 6.6], [-9.9, -9.04, 7.87], [-8.1, -1.59, 7.89], [-9.91, -6.6, 8.36], [-9.9, -1.27, 9.48], [-8.11, -6.89, 9.94], [-9.9, -3.63, 10.06], [-8.1, -9.26, 10.67], [-8.1, -3.94, 11.66], [-9.9, -8.91, 12.26], [-8.1, -1.59, 12.36], [-9.91, -6.56, 12.91], [-9.91, -1.3, 13.96], [-8.1, -6.85, 14.51], [-9.91, -3.66, 14.57], [-8.1, -9.22, 15.12], [-8.1, -3.96, 16.16], [-9.91, -8.92, 16.71], [-8.1, -1.59, 16.77], [-9.91, -6.56, 17.32], [-9.91, -1.3, 18.37], [-8.1, -6.85, 18.92], [-9.91, -3.66, 18.98], [-8.1, -9.22, 19.53], [-8.1, -3.96, 20.57], [-9.91, -8.92, 21.12], [-8.1, -1.59, 21.18], [-9.91, -6.56, 21.73], [-9.91, -1.3, 22.78], [-8.11, -6.86, 23.33], [-9.9, -3.65, 23.38], [-8.1, -9.22, 24.0], [-8.12, -4.01, 24.98], [-9.92, -8.95, 25.6], [-8.19, -1.63, 25.83], [-9.77, -6.66, 26.43], [-9.95, -1.36, 27.43], [-8.0, -7.22, 27.87], [-9.83, -3.68, 28.4], [-7.72, -4.36, 29.51], [-4.5, -10.05, 6.6], [-6.3, -9.04, 7.87], [-4.5, -1.59, 7.89], [-6.31, -6.6, 8.36], [-6.3, -1.27, 9.48], [-4.5, -6.89, 9.94], [-6.3, -3.63, 10.06], [-4.5, -9.26, 10.67], [-4.5, -3.94, 11.66], [-6.3, -8.91, 12.26], [-4.5, -1.59, 12.36], [-6.3, -6.56, 12.91], [-6.3, -1.3, 13.96], [-4.5, -6.85, 14.51], [-6.3, -3.66, 14.57], [-4.5, -9.22, 15.12], [-4.5, -3.96, 16.16], [-6.3, -8.92, 16.71], [-4.5, -1.59, 16.77], [-6.3, -6.56, 17.32], [-6.3, -1.3, 18.37], [-4.5, -6.85, 18.92], [-6.3, -3.66, 18.98], [-4.5, -9.22, 19.53], [-4.5, -3.96, 20.57], [-6.3, -8.92, 21.12], [-4.5, -1.59, 21.18], [-6.3, -6.56, 21.73], [-6.3, -1.3, 22.78], [-4.49, -6.85, 23.35], [-6.36, -3.63, 23.41], [-4.46, -9.21, 23.99], [-4.49, -3.93, 25.08], [-6.23, -8.95, 25.58], [-4.62, -1.52, 25.62], [-6.4, -6.59, 26.21], [-6.32, -1.33, 27.29], [-4.47, -6.77, 27.72], [-6.31, -3.75, 27.7], [-4.35, -4.62, 28.72], [-11.7, -10.05, 6.6], [-13.5, -9.04, 7.87], [-0.9, -1.59, 7.89], [-2.7, -6.6, 8.36], [-2.7, -1.27, 9.48], [-11.71, -6.89, 9.94], [-2.7, -3.63, 10.06], [-11.7, -9.26, 10.67], [-11.7, -3.94, 11.66], [-13.5, -8.91, 12.26], [-0.9, -1.59, 12.36], [-2.7, -6.56, 12.91], [-2.7, -1.3, 13.96], [-11.71, -6.85, 14.51], [-2.7, -3.66, 14.57], [-11.71, -9.22, 15.12], [-11.71, -3.96, 16.16], [-13.51, -8.92, 16.71], [-0.9, -1.59, 16.77], [-2.7, -6.56, 17.32], [-2.7, -1.3, 18.37], [-11.71, -6.85, 18.92], [-2.7, -3.66, 18.98], [-11.71, -9.22, 19.53], [-11.71, -3.96, 20.57], [-13.51, -8.92, 21.12], [-0.9, -1.59, 21.18], [-2.7, -6.56, 21.73], [-2.7, -1.3, 22.78], [-11.7, -6.87, 23.33], [-2.68, -3.65, 23.5], [-11.7, -9.23, 24.01], [-11.65, -4.01, 25.03], [-13.49, -8.96, 25.65], [-0.84, -1.64, 25.75], [-2.57, -6.63, 26.19], [-2.78, -1.36, 27.21], [-11.64, -7.04, 27.94], [-2.79, -3.72, 27.31], [-11.74, -4.99, 29.27], [-13.64, -9.7, 47.15], [-8.29, -1.61, 47.16], [-10.97, -9.59, 47.13], [-6.5, -0.37, 44.86], [-11.84, -8.3, 44.86], [-7.37, -3.02, 44.93], [-13.7, -9.59, 42.56], [-8.24, -1.71, 42.56], [-10.97, -9.59, 42.56], [-6.5, -0.38, 40.24], [-11.85, -8.28, 40.24], [-7.37, -3.02, 40.24], [-13.7, -9.59, 37.92], [-8.24, -1.71, 37.92], [-10.97, -9.59, 37.92], [-6.5, -0.38, 35.6], [-11.85, -8.28, 35.6], [-7.37, -3.02, 35.6], [-13.65, -9.57, 33.28], [-8.2, -1.6, 33.36], [-10.89, -9.59, 33.13], [-6.23, -0.2, 30.71], [-11.98, -8.32, 30.7], [-7.3, -2.63, 31.02], [-10.04, -7.07, 47.15], [-8.29, -9.49, 47.16], [-7.36, -6.96, 47.13], [-6.5, -8.26, 44.86], [-8.24, -5.67, 44.86], [-3.77, -0.39, 44.93], [-10.1, -6.96, 42.56], [-8.24, -9.6, 42.56], [-7.37, -6.96, 42.56], [-6.5, -8.27, 40.24], [-8.24, -5.65, 40.24], [-3.77, -0.39, 40.24], [-10.1, -6.96, 37.92], [-8.24, -9.6, 37.92], [-7.37, -6.96, 37.92], [-6.5, -8.27, 35.6], [-8.24, -5.65, 35.6], [-3.77, -0.39, 35.6], [-10.05, -7.06, 33.48], [-8.07, -9.57, 33.18], [-7.41, -6.93, 33.36], [-5.91, -8.88, 29.21], [-8.23, -6.97, 30.77], [-3.61, -0.32, 30.89], [-6.44, -4.44, 47.15], [-4.69, -6.86, 47.16], [-3.76, -4.34, 47.13], [-2.9, -5.63, 44.86], [-4.64, -3.04, 44.86], [-3.77, -8.28, 44.93], [-6.5, -4.33, 42.56], [-4.64, -6.97, 42.56], [-3.77, -4.33, 42.56], [-2.9, -5.64, 40.24], [-4.64, -3.02, 40.24], [-3.77, -8.28, 40.24], [-6.5, -4.33, 37.92], [-4.64, -6.97, 37.92], [-3.77, -4.33, 37.92], [-2.9, -5.64, 35.6], [-4.64, -3.02, 35.6], [-3.77, -8.28, 35.6], [-6.56, -4.36, 33.2], [-4.78, -7.12, 33.21], [-3.79, -4.34, 33.26], [-3.07, -5.86, 31.13], [-4.53, -2.84, 31.03], [-3.78, -8.42, 31.02], [-2.83, -1.81, 47.15], [-11.89, -4.23, 47.16], [-10.97, -1.71, 47.13], [-10.1, -3.0, 44.86], [-1.04, -0.41, 44.86], [-10.97, -5.65, 44.93], [-2.9, -1.7, 42.56], [-11.85, -4.34, 42.56], [-10.97, -1.7, 42.56], [-10.1, -3.01, 40.24], [-1.04, -0.39, 40.24], [-10.97, -5.65, 40.24], [-2.9, -1.7, 37.92], [-11.85, -4.34, 37.92], [-10.97, -1.7, 37.92], [-10.1, -3.01, 35.6], [-1.04, -0.39, 35.6], [-10.97, -5.65, 35.6], [-2.88, -1.67, 33.29], [-11.89, -4.38, 33.34], [-10.94, -1.76, 33.28], [-9.92, -3.22, 31.24], [-0.96, -0.42, 31.04], [-10.74, -5.86, 31.22]], "relaxed_positions_A": [[-8.1, -10.05, 6.6], [-9.9, -9.04, 7.87], [-8.1, -1.59, 7.89], [-9.91, -6.6, 8.36], [-9.9, -1.27, 9.48], [-8.11, -6.89, 9.94], [-9.9, -3.63, 10.06], [-8.1, -9.26, 10.67], [-8.1, -3.94, 11.66], [-9.9, -8.91, 12.26], [-8.1, -1.59, 12.36], [-9.91, -6.56, 12.91], [-9.91, -1.3, 13.96], [-8.1, -6.85, 14.51], [-9.91, -3.66, 14.57], [-8.1, -9.22, 15.12], [-8.1, -3.96, 16.16], [-9.91, -8.92, 16.71], [-8.1, -1.59, 16.77], [-9.91, -6.56, 17.32], [-9.91, -1.3, 18.37], [-8.1, -6.85, 18.92], [-9.91, -3.66, 18.98], [-8.1, -9.22, 19.53], [-8.1, -3.96, 20.57], [-9.91, -8.92, 21.12], [-8.1, -1.59, 21.18], [-9.91, -6.56, 21.73], [-9.91, -1.3, 22.78], [-8.11, -6.86, 23.33], [-9.9, -3.66, 23.37], [-8.1, -9.22, 24.0], [-8.11, -4.03, 24.96], [-9.92, -8.95, 25.59], [-8.17, -1.63, 25.75], [-9.76, -6.67, 26.43], [-9.93, -1.37, 27.34], [-7.99, -7.26, 27.88], [-9.79, -3.72, 28.33], [-7.7, -4.38, 29.48], [-4.5, -10.05, 6.6], [-6.3, -9.04, 7.87], [-4.5, -1.59, 7.89], [-6.31, -6.6, 8.36], [-6.3, -1.27, 9.48], [-4.5, -6.89, 9.94], [-6.3, -3.63, 10.06], [-4.5, -9.26, 10.67], [-4.5, -3.94, 11.66], [-6.3, -8.91, 12.26], [-4.5, -1.59, 12.36], [-6.3, -6.56, 12.91], [-6.3, -1.3, 13.96], [-4.5, -6.85, 14.51], [-6.3, -3.66, 14.57], [-4.5, -9.22, 15.12], [-4.5, -3.96, 16.16], [-6.3, -8.92, 16.71], [-4.5, -1.59, 16.77], [-6.3, -6.56, 17.32], [-6.3, -1.3, 18.37], [-4.5, -6.85, 18.92], [-6.3, -3.66, 18.98], [-4.5, -9.22, 19.53], [-4.5, -3.96, 20.57], [-6.3, -8.92, 21.12], [-4.5, -1.59, 21.18], [-6.3, -6.56, 21.73], [-6.3, -1.3, 22.78], [-4.49, -6.85, 23.33], [-6.34, -3.63, 23.39], [-4.46, -9.2, 23.97], [-4.5, -3.96, 25.03], [-6.24, -8.94, 25.57], [-4.59, -1.53, 25.58], [-6.42, -6.6, 26.2], [-6.31, -1.33, 27.22], [-4.47, -6.78, 27.69], [-6.32, -3.76, 27.63], [-4.38, -4.62, 28.66], [-11.7, -10.05, 6.6], [-13.5, -9.04, 7.87], [-0.9, -1.59, 7.89], [-2.7, -6.6, 8.36], [-2.7, -1.27, 9.48], [-11.71, -6.89, 9.94], [-2.7, -3.63, 10.06], [-11.7, -9.26, 10.67], [-11.7, -3.94, 11.66], [-13.5, -8.91, 12.26], [-0.9, -1.59, 12.36], [-2.7, -6.56, 12.91], [-2.7, -1.3, 13.96], [-11.71, -6.85, 14.51], [-2.7, -3.66, 14.57], [-11.71, -9.22, 15.12], [-11.71, -3.96, 16.16], [-13.51, -8.92, 16.71], [-0.9, -1.59, 16.77], [-2.7, -6.56, 17.32], [-2.7, -1.3, 18.37], [-11.71, -6.85, 18.92], [-2.7, -3.66, 18.98], [-11.71, -9.22, 19.53], [-11.71, -3.96, 20.57], [-13.51, -8.92, 21.12], [-0.9, -1.59, 21.18], [-2.7, -6.56, 21.73], [-2.7, -1.3, 22.78], [-11.7, -6.87, 23.32], [-2.69, -3.65, 23.46], [-11.7, -9.22, 23.99], [-11.67, -4.03, 24.99], [-13.49, -8.93, 25.62], [-0.83, -1.65, 25.7], [-2.55, -6.6, 26.17], [-2.75, -1.42, 27.18], [-11.65, -7.02, 27.94], [-2.76, -3.77, 27.25], [-11.7, -4.96, 29.23], [-13.65, -9.69, 47.18], [-8.3, -1.6, 47.19], [-10.97, -9.59, 47.16], [-6.51, -0.36, 44.89], [-11.85, -8.29, 44.89], [-7.38, -3.01, 44.97], [-13.71, -9.58, 42.6], [-8.25, -1.7, 42.6], [-10.98, -9.58, 42.6], [-6.5, -0.37, 40.28], [-11.85, -8.27, 40.28], [-7.38, -3.01, 40.28], [-13.71, -9.58, 37.95], [-8.25, -1.7, 37.95], [-10.98, -9.58, 37.95], [-6.5, -0.37, 35.63], [-11.85, -8.27, 35.63], [-7.38, -3.01, 35.63], [-13.65, -9.54, 33.29], [-8.2, -1.6, 33.36], [-10.91, -9.58, 33.14], [-6.27, -0.19, 30.65], [-12.0, -8.3, 30.7], [-7.31, -2.65, 30.98], [-10.05, -7.06, 47.18], [-8.3, -9.49, 47.19], [-7.37, -6.96, 47.16], [-6.51, -8.25, 44.89], [-8.25, -5.66, 44.89], [-3.77, -0.38, 44.97], [-10.11, -6.95, 42.6], [-8.25, -9.59, 42.6], [-7.38, -6.96, 42.6], [-6.5, -8.26, 40.28], [-8.25, -5.65, 40.28], [-3.78, -0.38, 40.28], [-10.11, -6.95, 37.95], [-8.25, -9.59, 37.95], [-7.38, -6.96, 37.95], [-6.5, -8.26, 35.63], [-8.25, -5.65, 35.63], [-3.78, -0.38, 35.63], [-10.07, -7.04, 33.47], [-8.1, -9.57, 33.2], [-7.42, -6.93, 33.41], [-5.88, -8.96, 29.11], [-8.14, -7.04, 30.78], [-3.64, -0.29, 30.91], [-6.44, -4.43, 47.18], [-4.69, -6.86, 47.19], [-3.77, -4.33, 47.16], [-2.9, -5.62, 44.89], [-4.64, -3.03, 44.89], [-3.77, -8.27, 44.97], [-6.5, -4.32, 42.6], [-4.65, -6.96, 42.6], [-3.78, -4.33, 42.6], [-2.9, -5.63, 40.28], [-4.65, -3.02, 40.28], [-3.78, -8.27, 40.28], [-6.5, -4.32, 37.95], [-4.65, -6.96, 37.95], [-3.78, -4.33, 37.95], [-2.9, -5.63, 35.63], [-4.65, -3.02, 35.63], [-3.78, -8.27, 35.63], [-6.58, -4.37, 33.2], [-4.79, -7.11, 33.24], [-3.8, -4.32, 33.28], [-3.06, -5.82, 31.13], [-4.53, -2.82, 31.03], [-3.81, -8.36, 31.03], [-2.84, -1.8, 47.18], [-11.9, -4.23, 47.19], [-10.97, -1.7, 47.16], [-10.11, -2.99, 44.89], [-1.04, -0.4, 44.89], [-10.98, -5.64, 44.97], [-2.9, -1.69, 42.6], [-11.85, -4.33, 42.6], [-10.98, -1.7, 42.6], [-10.11, -3.0, 40.28], [-1.05, -0.39, 40.28], [-10.98, -5.64, 40.28], [-2.9, -1.69, 37.95], [-11.85, -4.33, 37.95], [-10.98, -1.7, 37.95], [-10.11, -3.0, 35.63], [-1.05, -0.39, 35.63], [-10.98, -5.64, 35.63], [-2.89, -1.66, 33.31], [-11.88, -4.37, 33.35], [-10.94, -1.75, 33.3], [-9.96, -3.15, 31.18], [-1.01, -0.35, 31.12], [-10.7, -5.84, 31.17]], "largest_force_eV_per_A": 0.017}, "notes_on_the_results": {"warnings": ["The joined cell has rearranged, moving an atom of Na in Na₂S by 2.1 Å, and another search could end elsewhere."]}, "run_times": ["structure search with the learned potential PET-MAD and D3 (216 atoms): 589 s on 16 vCPUs (AMD EPYC).", "r²SCAN+rVV10 potentials and edges of a bulk crystal in our DFT code, 2 runs (3 to 8 atoms): 4 to 6 s each on 16 vCPUs (AMD EPYC, Intel Xeon).", "HSE06 band edges of a bulk crystal in our DFT code, 2 runs (3 to 8 atoms): 6 s each on 16 vCPUs (AMD EPYC).", "r²SCAN+rVV10 relaxation of a slab in our DFT code, 3 runs (96 to 216 atoms): 34 to 935 s each on 16 vCPUs (Intel Xeon).", "r²SCAN+rVV10 single point of a slab in our DFT code, 3 runs (96 to 216 atoms): 45 to 354 s each on 16 vCPUs (Intel Xeon)."]}